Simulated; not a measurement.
{"material": "I4/mcm CoSn₂(100) on 6H SiC(0001)B", "family": "metals on semiconductors and insulators", "design": {"substrate": "SiC 6H", "film": "CoSn2", "fit": 1}, "method": "One abrupt interface between two stoichiometric slabs in vacuum, at 0 K, with the film strained to the substrate. Each crystal was relaxed beforehand in r²SCAN+rVV10 in VASP. The learned potential PET-MAD ranked its faces and endings, and with D3 chose the arrangement, and but for a ferromagnet set the film's thinning and inner displacements and each slab's far face, which DFT holds as they are. r²SCAN+rVV10 in our DFT code (PAW, 480 eV, dipole correction) relaxed up to 6 Å on each side of the interface, and the same atoms of each slab alone, for up to three pairs of endings. The values are those of the pair with the highest work of separation less what its two cuts cost in the potential. Band edges are those of the unstrained bulk crystals in HSE06, plus any spin–orbit shift from r²SCAN in VASP, lined up by the atoms' potentials in each slab's middle, and followed to the interface along any field there.", "check_against_measurements": {"summary": "The barriers were compared with published measurements on 249 pairs, whatever face was measured and with a pair's two barriers related by its measured gap, and were 0.45 eV off for electrons and 0.53 for holes (root mean square), with the largest misses on wide gaps. Their differences between two substrates under one metal beat predicting none, though for electrons only narrowly without the gaps of over 5 eV, but those between two metals on one substrate didn't: they were 0.44 eV off against 0.38, though 70% of those measured at 0.2 eV or more had the right sign. The works were compared with those of 62 pairs, mostly from liquid drops on ceramics or glass and then raised by 28% (the median by which the solid metals' calculated surface energies exceed their liquids' measured surface tensions), and were 0.76 J/m² too high on average, most of all on nitrides, SiC and diamond, and their differences were worse than predicting none (1.04 against 0.54 J/m²). The dipole is unchecked. Where two metals' barriers were calculated to differ by 0.65 eV or more, the measured difference was typically a third of that, so a ranking of metals is the calculation's, and may not hold in real contacts. The 25 electron barriers that were calculated at 0.6 eV or less, with 1.5 eV or more for holes, were 0.5 eV too low on average. About a fifth of the library was added after this comparison: most of its magnets, ordered alloys and semimetals, every crystal of over 24 atoms, and those with Pr, Nd or a noble gas. Eleven electron barriers with those metals, seven of them Cr's, were then 0.77 eV off, or 0.43 without Cr on BN, which was 2.2 eV too low. Three more were stopped unfinished.", "properties": {"electron barrier": {"bar": "missed, with an error in a change of substrate of 0.63 eV, against a bar of 0.40 and 1.31 for predicting no change", "least_change_taken_as_resolved": "0.65 eV"}, "hole barrier": {"bar": "missed, with an error in a change of substrate of 0.80 eV, against a bar of 0.40 and 1.71 for predicting no change", "least_change_taken_as_resolved": "0.8 eV"}}, "failed": {"a barrier's change between two metals on one substrate": "an error of 0.44 eV, against a bar of 0.40 and 0.38 for predicting no change", "work of separation": "an error in a change of 1.04 J/m², against a bar of 0.45 and 0.54 for predicting no change"}}, "known_limit": "Against measurements of liquid metals on crystals with a gap, this method's works of separation did worse than predicting no change. They are those of ideal, clean faces, and can be many times the measured ones, above all on diamond, SiC and nitrides. Where a line on other endings gives only their values, their warnings weren't printed. Such an ending may have a field, charge in its bands, next to no gap or rearranged atoms, as about half of those in a test of junctions did.", "warnings": ["Nothing tests whether the two crystals would react, or whether this interface could be grown. Other faces, endings or oxygen contents can give very different values."], "caution": "Some of these results are doubtful; see the notes after them.", "substrate": {"formula": "SiC", "space_group": "P6_3mc (6H)", "lattice_lengths_A": [3.074, 3.074, 15.086], "face": "(0001)B", "cells_in_the_ending": 4, "outer_planes_before_relaxing": "Si, C₄ at 1.9 Å, Si₄ at 2.5 Å", "hse06_gap_eV": 2.91, "spin_orbit_coupling_included": false, "bare_ionisation_energy_eV": 5.85, "bare_electron_affinity_eV": 2.94}, "film": {"formula": "CoSn2", "space_group": "I4/mcm", "lattice_lengths_A": [6.29, 6.29, 5.416], "face": "(100)", "cells_in_the_ending": 1, "outer_planes_before_relaxing": "Sn₂, Co₂ at 1.0 Å, Sn₂ at 2.1 Å", "bare_work_function_eV": 4.42}, "fit": "2 cells of CoSn₂(100) on 8 of SiC(0001)B, with [010] along [11-20], in 65.5 Å² and 192 atoms; the film is strained by −1.7% and −2.2% in the plane and +1.2% along its normal", "values": {"electron_barrier_eV": 1.68, "hole_barrier_eV": 1.23, "work_of_separation_J_per_m2": 2.61, "shortest_distance_across_A": 2.16, "interface_dipole_eV": -0.2}, "standard_errors": {"electron_barrier_eV": 0.09, "hole_barrier_eV": 0.09}, "definitions": {"electron_barrier_eV": "The substrate's conduction edge less the Fermi level.", "hole_barrier_eV": "The Fermi level less the substrate's valence edge.", "work_of_separation_J_per_m2": "The energy to part the interface into two relaxed slabs, with the film still strained.", "shortest_distance_across_A": "The shortest distance between an atom of the substrate and one of the film.", "interface_dipole_eV": "How far joining raises the film's levels against the substrate's, from where a common vacuum level puts them.", "standard_errors": "Rough allowances for tied endings, a field in a slab or charge in r²SCAN's bands. They aren't statistical, and leave out the method's own error."}, "search": ["the learned potential PET-MAD, with D3's dispersion, relaxed 30 placings of 3 pairs of endings, and has a work of separation of 2.64 J/m² for this one", "SiC(0001)B is made neutral by a partly filled outer plane, and ends, before relaxing and in 4 cells of its face, in Si, C₄ at 1.9 Å, Si₄ at 2.5 Å", "CoSn₂ ends, before relaxing and in one cell of its face, in Sn₂, Co₂ at 1.0 Å, Sn₂ at 2.1 Å"], "other_endings": ["in the same DFT with SiC ending in another arrangement of the same planes, which ranks 0.58 J/m² behind: electron barrier 1.76 eV, hole barrier 1.15 eV, dipole −0.20 eV and work of separation 2.18 J/m²", "in the same DFT with SiC ending in C₃, Si₄ at 0.6 Å, C₄ at 2.5 Å, which ranks 0.59 J/m² behind: electron barrier 1.12 eV, hole barrier 1.79 eV, dipole −1.18 eV and work of separation 2.25 J/m²"], "bonding": "shortest distance across 2.16 Å (Co–Si, the film's atom first); contacts within 1.17 times their covalent radii and 0.7 Å of both atoms' shortest: Co–Si 6.1 per nm² at 2.16–2.20 Å, Sn–C 7.6 per nm² at 2.23–2.32 Å, Sn–Si 6.1 per nm² at 2.75–2.87 Å", "structure": {"cell_A": [[6.149, 0.0, 0.0], [0.0, 10.65, 0.0], [0.0, 0.0, 48.0]], "symbols": "Si Si Si C C C C Si Si Si Si C C C C Si Si Si Si C C C C Si Si Si Si C C C C Si Si Si Si C C C C Si Si Si Si C C C C Si Si Si Si C C C C Si Si Si Si C C C C Si Si Si Si C C C C Si Si Si Si C C C C Si Si Si Si C C C C Si Si Si Si C C C C Si Si Si Si C C C C Si Si Si Si C C C C Si Si Si Si C C C C Si Si Si Si C C C C Si Si Si Si C C C C Si Si Si Si C C C C Si Sn Sn Co Co Sn Sn Sn Sn Co Co Sn Sn Sn Sn Co Co Sn Sn Sn Sn Co Co Sn Sn Sn Sn Co Co Sn Sn Sn Sn Co Co Sn Sn Sn Sn Co Co Sn Sn Sn Sn Co Co Sn Sn", "substrate_atoms": 144, "positions_from_the_learned_potential_A": [[1.49, 4.41, 6.81], [4.66, 4.41, 6.81], [0.0, 1.83, 6.81], [6.15, 0.0, 7.04], [4.63, 2.67, 7.07], [3.07, 10.63, 7.06], [1.52, 2.67, 7.06], [0.0, 0.0, 9.04], [4.59, 2.65, 8.93], [3.07, 0.03, 8.93], [1.56, 2.65, 8.93], [1.53, 4.44, 9.57], [3.07, 1.78, 9.59], [4.62, 4.44, 9.57], [0.0, 1.78, 9.57], [1.54, 4.44, 11.47], [3.07, 1.77, 11.47], [4.61, 4.44, 11.47], [-0.0, 1.77, 11.47], [4.61, 0.89, 12.1], [3.07, 3.55, 12.1], [1.54, 0.89, 12.1], [-0.0, 3.55, 12.1], [4.61, 0.89, 13.99], [3.07, 3.55, 13.99], [1.54, 0.89, 13.99], [-0.0, 3.55, 13.99], [0.0, 0.0, 14.61], [4.61, 2.66, 14.61], [3.07, -0.0, 14.61], [1.54, 2.66, 14.61], [0.0, 0.0, 16.5], [4.61, 2.66, 16.5], [3.07, -0.0, 16.5], [1.54, 2.66, 16.5], [4.61, 0.89, 17.13], [3.07, 3.55, 17.13], [1.54, 0.89, 17.13], [-0.0, 3.55, 17.13], [4.61, 0.89, 19.02], [3.07, 3.55, 19.02], [1.54, 0.89, 19.02], [-0.0, 3.55, 19.02], [1.54, 4.44, 19.64], [3.07, 1.77, 19.64], [4.61, 4.44, 19.64], [-0.0, 1.77, 19.64], [1.54, 4.44, 21.53], [3.07, 1.77, 21.53], [4.61, 4.44, 21.53], [-0.0, 1.77, 21.53], [0.0, 0.0, 22.15], [4.61, 2.66, 22.15], [3.07, -0.0, 22.15], [1.54, 2.66, 22.15], [6.13, 10.64, 24.04], [4.61, 2.67, 24.05], [3.09, 0.0, 24.04], [1.54, 2.66, 24.05], [1.53, 4.43, 24.68], [3.08, 1.78, 24.7], [4.6, 4.44, 24.69], [0.0, 1.77, 24.68], [1.53, 4.5, 26.6], [3.09, 1.78, 26.6], [4.58, 4.46, 26.59], [6.14, 1.76, 26.55], [4.63, 0.87, 27.2], [3.04, 3.56, 27.19], [1.55, 0.88, 27.16], [6.12, 3.54, 27.17], [6.07, 3.55, 29.0], [4.56, 9.74, 6.81], [1.58, 9.74, 6.81], [3.08, 7.16, 6.81], [3.07, 5.33, 7.04], [1.56, 8.0, 7.07], [6.15, 5.31, 7.06], [4.6, 8.0, 7.06], [3.07, 5.33, 9.04], [1.51, 7.97, 8.93], [6.15, 5.36, 8.93], [4.64, 7.97, 8.93], [4.61, 9.76, 9.57], [0.0, 7.1, 9.59], [1.54, 9.76, 9.57], [3.07, 7.1, 9.57], [4.61, 9.76, 11.47], [-0.0, 7.1, 11.47], [1.54, 9.76, 11.47], [3.07, 7.1, 11.47], [1.54, 6.21, 12.1], [-0.0, 8.87, 12.1], [4.61, 6.21, 12.1], [3.07, 8.87, 12.1], [1.54, 6.21, 13.99], [-0.0, 8.87, 13.99], [4.61, 6.21, 13.99], [3.07, 8.87, 13.99], [3.07, 5.32, 14.61], [1.54, 7.99, 14.61], [-0.0, 5.32, 14.61], [4.61, 7.99, 14.61], [3.07, 5.32, 16.5], [1.54, 7.99, 16.5], [-0.0, 5.32, 16.5], [4.61, 7.99, 16.5], [1.54, 6.21, 17.13], [-0.0, 8.87, 17.13], [4.61, 6.21, 17.13], [3.07, 8.87, 17.13], [1.54, 6.21, 19.02], [-0.0, 8.87, 19.02], [4.61, 6.21, 19.02], [3.07, 8.87, 19.02], [4.61, 9.76, 19.64], [-0.0, 7.1, 19.64], [1.54, 9.76, 19.64], [3.07, 7.1, 19.64], [4.61, 9.76, 21.53], [-0.0, 7.1, 21.53], [1.54, 9.76, 21.53], [3.07, 7.1, 21.53], [3.07, 5.32, 22.15], [1.54, 7.99, 22.15], [-0.0, 5.32, 22.15], [4.61, 7.99, 22.15], [3.07, 5.33, 24.05], [1.55, 7.97, 24.03], [6.14, 5.32, 24.04], [4.61, 7.99, 24.05], [4.61, 9.75, 24.72], [6.15, 7.09, 24.63], [1.54, 9.77, 24.6], [3.09, 7.1, 24.67], [4.62, 9.71, 26.68], [0.04, 7.1, 26.52], [1.54, 9.76, 26.44], [3.06, 7.09, 26.59], [1.54, 6.25, 27.12], [0.07, 8.86, 27.1], [4.64, 6.23, 27.17], [3.01, 8.86, 27.17], [1.52, 0.8, 29.02], [5.39, 3.47, 41.18], [2.12, 0.81, 41.19], [3.75, 2.14, 39.78], [3.75, 4.8, 39.78], [1.64, 3.47, 39.24], [5.86, 0.81, 39.24], [2.67, 0.81, 37.88], [4.83, 3.47, 37.89], [0.68, 4.8, 36.86], [0.67, 2.14, 36.86], [4.77, 6.13, 35.83], [2.73, 3.47, 35.83], [5.81, 3.47, 34.77], [1.69, 0.81, 34.77], [3.74, 2.13, 33.68], [3.74, 4.82, 33.68], [1.7, 3.51, 32.69], [5.81, 0.8, 32.71], [2.75, 0.77, 31.6], [4.73, 3.47, 31.63], [0.66, 4.75, 30.67], [0.66, 2.16, 30.53], [5.08, 6.23, 29.35], [2.73, 3.58, 29.42], [5.39, 8.8, 41.18], [2.12, 6.13, 41.19], [3.75, 7.46, 39.78], [3.75, 10.13, 39.78], [1.64, 8.79, 39.24], [5.86, 6.13, 39.24], [2.67, 6.13, 37.88], [4.83, 8.8, 37.89], [0.68, 10.12, 36.86], [0.67, 7.46, 36.86], [4.77, 0.81, 35.83], [2.73, 8.79, 35.83], [5.81, 8.79, 34.77], [1.69, 6.14, 34.77], [3.74, 7.47, 33.72], [3.76, 10.12, 33.71], [1.73, 8.78, 32.66], [5.77, 6.12, 32.74], [2.77, 6.2, 31.29], [4.72, 8.81, 31.52], [0.67, 10.21, 30.63], [0.59, 7.43, 30.84], [4.8, 0.77, 29.42], [1.48, 8.44, 28.85]], "relaxed_positions_A": [[1.49, 4.41, 6.81], [4.66, 4.41, 6.81], [0.0, 1.83, 6.81], [6.15, 0.0, 7.04], [4.63, 2.67, 7.07], [3.07, 10.63, 7.06], [1.52, 2.67, 7.06], [0.0, 0.0, 9.04], [4.59, 2.65, 8.93], [3.07, 0.03, 8.93], [1.56, 2.65, 8.93], [1.53, 4.44, 9.57], [3.07, 1.78, 9.59], [4.62, 4.44, 9.57], [0.0, 1.78, 9.57], [1.54, 4.44, 11.47], [3.07, 1.77, 11.47], [4.61, 4.44, 11.47], [0.0, 1.77, 11.47], [4.61, 0.89, 12.1], [3.07, 3.55, 12.1], [1.54, 0.89, 12.1], [0.0, 3.55, 12.1], [4.61, 0.89, 13.99], [3.07, 3.55, 13.99], [1.54, 0.89, 13.99], [0.0, 3.55, 13.99], [0.0, 0.0, 14.61], [4.61, 2.66, 14.61], [3.07, 0.0, 14.61], [1.54, 2.66, 14.61], [0.0, 0.0, 16.5], [4.61, 2.66, 16.5], [3.07, 0.0, 16.5], [1.54, 2.66, 16.5], [4.61, 0.89, 17.13], [3.07, 3.55, 17.13], [1.54, 0.89, 17.13], [0.0, 3.55, 17.13], [4.61, 0.89, 19.02], [3.07, 3.55, 19.02], [1.54, 0.89, 19.02], [0.0, 3.55, 19.02], [1.54, 4.44, 19.64], [3.07, 1.77, 19.64], [4.61, 4.44, 19.64], [0.0, 1.77, 19.64], [1.54, 4.44, 21.53], [3.07, 1.77, 21.53], [4.61, 4.44, 21.53], [0.0, 1.77, 21.53], [0.0, 0.0, 22.15], [4.61, 2.66, 22.15], [3.07, 0.0, 22.15], [1.54, 2.66, 22.15], [6.14, 10.64, 24.05], [4.61, 2.67, 24.06], [3.09, 0.0, 24.05], [1.54, 2.67, 24.06], [1.53, 4.44, 24.69], [3.08, 1.78, 24.7], [4.6, 4.44, 24.69], [0.0, 1.77, 24.68], [1.53, 4.51, 26.6], [3.09, 1.78, 26.61], [4.58, 4.46, 26.6], [6.14, 1.76, 26.56], [4.62, 0.87, 27.21], [3.04, 3.57, 27.21], [1.54, 0.87, 27.17], [6.12, 3.54, 27.17], [6.16, 3.57, 29.0], [4.56, 9.74, 6.81], [1.58, 9.74, 6.81], [3.08, 7.16, 6.81], [3.07, 5.33, 7.04], [1.56, 8.0, 7.07], [6.15, 5.31, 7.06], [4.6, 8.0, 7.06], [3.07, 5.33, 9.04], [1.51, 7.97, 8.93], [6.15, 5.36, 8.93], [4.64, 7.97, 8.93], [4.61, 9.76, 9.57], [0.0, 7.1, 9.59], [1.54, 9.76, 9.57], [3.07, 7.1, 9.57], [4.61, 9.76, 11.47], [0.0, 7.1, 11.47], [1.54, 9.76, 11.47], [3.07, 7.1, 11.47], [1.54, 6.21, 12.1], [0.0, 8.87, 12.1], [4.61, 6.21, 12.1], [3.07, 8.87, 12.1], [1.54, 6.21, 13.99], [0.0, 8.87, 13.99], [4.61, 6.21, 13.99], [3.07, 8.87, 13.99], [3.07, 5.32, 14.61], [1.54, 7.99, 14.61], [0.0, 5.32, 14.61], [4.61, 7.99, 14.61], [3.07, 5.32, 16.5], [1.54, 7.99, 16.5], [0.0, 5.32, 16.5], [4.61, 7.99, 16.5], [1.54, 6.21, 17.13], [0.0, 8.87, 17.13], [4.61, 6.21, 17.13], [3.07, 8.87, 17.13], [1.54, 6.21, 19.02], [0.0, 8.87, 19.02], [4.61, 6.21, 19.02], [3.07, 8.87, 19.02], [4.61, 9.76, 19.64], [0.0, 7.1, 19.64], [1.54, 9.76, 19.64], [3.07, 7.1, 19.64], [4.61, 9.76, 21.53], [0.0, 7.1, 21.53], [1.54, 9.76, 21.53], [3.07, 7.1, 21.53], [3.07, 5.32, 22.15], [1.54, 7.99, 22.15], [0.0, 5.32, 22.15], [4.61, 7.99, 22.15], [3.07, 5.33, 24.05], [1.55, 7.98, 24.04], [6.14, 5.33, 24.05], [4.61, 7.99, 24.05], [4.61, 9.76, 24.72], [6.14, 7.1, 24.63], [1.55, 9.78, 24.61], [3.09, 7.1, 24.67], [4.62, 9.71, 26.67], [0.04, 7.1, 26.51], [1.54, 9.75, 26.45], [3.07, 7.09, 26.58], [1.54, 6.26, 27.14], [0.06, 8.86, 27.11], [4.65, 6.24, 27.18], [3.01, 8.86, 27.17], [1.44, 0.76, 29.01], [5.38, 3.46, 41.2], [2.12, 0.79, 41.2], [3.75, 2.12, 39.8], [3.75, 4.79, 39.8], [1.64, 3.45, 39.25], [5.86, 0.79, 39.25], [2.66, 0.79, 37.9], [4.83, 3.45, 37.9], [0.67, 4.78, 36.88], [0.67, 2.12, 36.88], [4.76, 6.12, 35.85], [2.73, 3.45, 35.85], [5.81, 3.45, 34.78], [1.69, 0.79, 34.79], [3.74, 2.11, 33.66], [3.72, 4.81, 33.68], [1.69, 3.5, 32.68], [5.81, 0.79, 32.71], [2.74, 0.76, 31.58], [4.71, 3.45, 31.6], [0.61, 4.76, 30.69], [0.63, 2.13, 30.53], [5.06, 6.26, 29.37], [2.72, 3.61, 29.44], [5.38, 8.78, 41.2], [2.12, 6.11, 41.2], [3.75, 7.45, 39.8], [3.75, 10.11, 39.8], [1.64, 8.78, 39.25], [5.86, 6.12, 39.25], [2.66, 6.12, 37.9], [4.83, 8.78, 37.9], [0.67, 10.11, 36.88], [0.67, 7.45, 36.88], [4.76, 0.79, 35.85], [2.73, 8.78, 35.85], [5.81, 8.77, 34.78], [1.69, 6.12, 34.79], [3.74, 7.45, 33.71], [3.76, 10.09, 33.7], [1.74, 8.76, 32.67], [5.76, 6.09, 32.75], [2.75, 6.19, 31.29], [4.78, 8.81, 31.57], [0.69, 10.16, 30.64], [0.59, 7.43, 30.87], [4.8, 0.71, 29.44], [1.48, 8.35, 28.83]], "largest_force_eV_per_A": 0.019}, "notes_on_the_results": {"warnings": ["The slab of SiC carries a field, by which its levels are put 0.63 eV higher at the interface than in its middle. The values are less sure for that.", "Alone, the slab of SiC has states deep in its gap, as a face that isn't fully reconstructed does. Its bare levels, the dipole and the work may therefore be far from a real surface's.", "The interface has rearranged, moving an atom of Si in SiC by 3.0 Å and an atom of Sn in CoSn₂ by 1.5 Å. The work includes that, and another search could end elsewhere."]}, "run_times": ["structure search with the learned potential PET-MAD and D3 (192 atoms): 577 s on 16 vCPUs (Intel Xeon).", "r²SCAN+rVV10 potentials and edges of a bulk crystal in our DFT code (12 atoms): 10 s on 16 vCPUs (AMD EPYC).", "HSE06 band edges of a bulk crystal in our DFT code (12 atoms): 13 s on 16 vCPUs (Intel Xeon).", "r²SCAN+rVV10 relaxation of a slab in our DFT code, 7 runs (48 to 192 atoms): 54 to 541 s each on 16 vCPUs (AMD EPYC, Intel Xeon).", "r²SCAN+rVV10 single point of a slab in our DFT code, 3 runs (192 atoms): 216 to 295 s each on 60 vCPUs (AMD EPYC).", "r²SCAN+rVV10 single point of a slab in our DFT code, 4 runs (48 to 144 atoms): 50 to 143 s each on 16 vCPUs (AMD EPYC, Intel Xeon)."]}